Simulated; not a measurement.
{"formula": "Ba3ScIrO6", "space_group": "R-3c", "property": "phonon spectrum", "method": {"name": "harmonic phonons by finite displacements in r²SCAN", "program": "The DFT code for the forces and phonopy 4.13 for the interpolation, with our own scripts for the force constants and sums", "known_error": "In our tests of r²SCAN on insulators without moments, the highest optical frequency at Γ, without any longitudinal shift, was typically 1.3% from the measured one (91 crystals) and the entropy at 298 K 1.2% (62), with nine in ten within about 6 and 4%, but one soft polar mode was 30% too low."}, "notes": ["The force constants are from frozen waves at 4 distinct wavevectors, on a superlattice that is at least 13 Å across.", "The LO–TO splitting is from Born charges and ε∞ found by perturbation theory with r²SCAN.", "The optical frequencies at Γ are without the shift of the longitudinal modes.", "The sums over the modes are given whether or not the crystal survives to each temperature, and leave out anharmonicity and thermal expansion.", "An instability between the calculated wavevectors could be missed, as could a weak one to a uniform strain.", "The Debye temperature is that of a Debye spectrum with the same mean frequency, and can lie far from the usual one, which rests on the sound waves.", "The dispersion's lines are in the reciprocal axes of the conventional cell, and run from Γ up to the wave that doubles the primitive cell. A point with * is interpolated, which is least sure for the lowest branches, and can make a real mode imaginary. At ζ = 0 the longitudinal modes have their shift for that direction.", "Wavevectors q are in the reciprocal axes of the conventional cell.", "The values leave out spin–orbit coupling.", "The remaining notes are on the crystal's structure and ground state.", "In our tests on compounds of Rh, Ir, Pd, Pt or Au with oxygen or a halogen, the gap in r²SCAN was typically 30 to 50% narrower than HSE06's, which may itself be too wide.", "With spin–orbit coupling a gap in r²SCAN is usually too narrow, so it needn't be nearer the real one than the gap without."], "values": {"has_imaginary_modes": false, "highest_frequency_cm-1": 596, "optical_frequencies_at_gamma_cm-1": [87, 87, 87, 89, 94, 95, 95, 103, 112, 112, 115, 115, 121, 133, 133, 137, 139, 139, 140, 140, 178, 202, 202, 206, 207, 248, 248, 248, 261, 262, 262, 269, 272, 311, 311, 329, 329, 351, 351, 365, 365, 370, 370, 371, 371, 387, 388, 388, 396, 466, 470, 470, 472, 495, 515, 519, 519, 528, 528, 556, 556, 563, 586], "highest_longitudinal_frequency_at_gamma_cm-1": 596, "frequencies_at_zone_boundary_cm-1": {"q = (1/2, 0, 1/2)": [59, 59, 68, 68, 90, 90, 92, 92, 105, 105, 106, 106, 111, 111, 115, 115, 130, 130, 136, 136, 147, 147, 152, 152, 200, 200, 215, 215, 218, 218, 270, 270, 279, 279, 286, 286, 310, 310, 327, 327, 348, 348, 363, 363, 372, 372, 374, 374, 377, 377, 414, 414, 484, 484, 487, 487, 488, 488, 515, 515, 546, 546, 570, 570, 581, 581], "q = (0, 1/2, 1)": [66, 76, 77, 80, 84, 85, 87, 92, 93, 100, 101, 108, 112, 117, 118, 125, 128, 132, 133, 134, 139, 152, 152, 178, 184, 201, 202, 220, 233, 247, 250, 250, 254, 269, 270, 282, 294, 323, 324, 329, 342, 361, 362, 364, 368, 371, 375, 382, 386, 389, 395, 434, 470, 471, 474, 484, 494, 516, 522, 524, 532, 558, 558, 571, 574, 593], "q = (0, 0, 3/2)": [85, 85, 85, 85, 86, 86, 100, 100, 100, 100, 111, 111, 111, 111, 122, 122, 130, 130, 132, 132, 132, 132, 150, 150, 185, 185, 215, 215, 215, 215, 275, 275, 278, 278, 278, 278, 283, 283, 339, 339, 339, 339, 373, 373, 373, 373, 380, 380, 380, 380, 392, 392, 482, 482, 504, 504, 504, 504, 507, 507, 556, 556, 556, 556, 583, 583]}, "dispersion_cm-1": {"(ζ, 0, 0)": {"ζ = 0": [0, 0, 0, 87, 87, 87, 89, 94, 95, 95, 103, 112, 112, 115, 115, 121, 133, 137, 138, 139, 140, 140, 178, 181, 202, 202, 206, 207, 248, 248, 257, 261, 262, 262, 269, 272, 311, 313, 329, 329, 351, 351, 365, 369, 370, 370, 371, 372, 387, 388, 396, 406, 466, 471, 472, 474, 495, 515, 519, 528, 528, 556, 556, 563, 586, 596], "ζ = 3/4*": [63, 72, 74, 75, 83, 88, 91, 97, 97, 97, 108, 112, 113, 118, 121, 121, 124, 127, 131, 135, 136, 143, 164, 179, 184, 200, 206, 215, 237, 242, 248, 249, 254, 270, 271, 283, 300, 307, 330, 335, 346, 352, 367, 367, 368, 373, 375, 376, 389, 391, 395, 429, 468, 474, 474, 483, 494, 521, 523, 527, 535, 549, 560, 570, 576, 592], "ζ = 3/2": [66, 76, 77, 80, 84, 85, 87, 92, 93, 100, 101, 108, 112, 117, 118, 125, 128, 132, 133, 134, 139, 152, 152, 178, 184, 201, 202, 220, 233, 247, 250, 250, 254, 269, 270, 282, 294, 323, 324, 329, 342, 361, 362, 364, 368, 371, 375, 382, 386, 389, 395, 434, 470, 471, 474, 484, 494, 516, 522, 524, 532, 558, 558, 571, 574, 593]}, "(ζ, ζ, 0)": {"ζ = 0": [0, 0, 0, 87, 87, 87, 89, 94, 95, 95, 103, 112, 112, 115, 115, 121, 133, 137, 138, 139, 140, 140, 178, 181, 202, 202, 206, 207, 248, 248, 257, 261, 262, 262, 269, 272, 311, 313, 329, 329, 351, 351, 365, 369, 370, 370, 371, 372, 387, 388, 396, 406, 466, 471, 472, 474, 495, 515, 519, 528, 528, 556, 556, 563, 586, 596], "ζ = 1/3*": [48, 58, 77, 82, 86, 88, 92, 96, 98, 99, 103, 105, 110, 113, 118, 121, 126, 128, 129, 132, 141, 151, 168, 178, 190, 201, 204, 217, 240, 249, 250, 251, 257, 269, 269, 277, 297, 321, 329, 331, 345, 354, 363, 364, 368, 372, 375, 379, 382, 391, 393, 426, 469, 472, 474, 480, 498, 516, 521, 524, 528, 556, 559, 568, 582, 593], "ζ = 1/2": [66, 76, 77, 80, 84, 85, 87, 92, 93, 100, 101, 108, 112, 117, 118, 125, 128, 132, 133, 134, 139, 152, 152, 178, 184, 201, 202, 220, 233, 247, 250, 250, 254, 269, 270, 282, 294, 323, 324, 329, 342, 361, 362, 364, 368, 371, 375, 382, 386, 389, 395, 434, 470, 471, 474, 484, 494, 516, 522, 524, 532, 558, 558, 571, 574, 593]}, "(0, 0, ζ)": {"ζ = 0": [0, 0, 0, 87, 87, 87, 90, 94, 95, 95, 112, 112, 115, 115, 116, 121, 133, 133, 137, 139, 139, 140, 140, 178, 202, 202, 206, 207, 248, 248, 248, 261, 262, 262, 272, 297, 311, 311, 329, 329, 351, 351, 365, 365, 370, 370, 371, 371, 388, 388, 396, 457, 466, 471, 471, 495, 515, 519, 519, 528, 528, 556, 556, 563, 571, 586], "ζ = 3/4*": [54, 54, 81, 81, 81, 91, 91, 93, 100, 102, 102, 102, 113, 118, 120, 120, 129, 129, 139, 139, 141, 141, 159, 165, 186, 202, 214, 214, 219, 219, 259, 267, 272, 272, 275, 287, 309, 309, 327, 327, 348, 348, 368, 368, 371, 371, 376, 376, 388, 388, 391, 441, 471, 477, 477, 487, 487, 509, 509, 543, 543, 549, 564, 564, 575, 587], "ζ = 3/2": [85, 85, 85, 85, 86, 86, 100, 100, 100, 100, 111, 111, 111, 111, 122, 122, 130, 130, 132, 132, 132, 132, 150, 150, 185, 185, 215, 215, 215, 215, 275, 275, 278, 278, 278, 278, 283, 283, 339, 339, 339, 339, 373, 373, 373, 373, 380, 380, 380, 380, 392, 392, 482, 482, 504, 504, 504, 504, 507, 507, 556, 556, 556, 556, 583, 583]}}, "density_of_states": {"bin_width_cm-1": 40, "percent_of_modes": [0, 4, 18, 12, 3, 7, 8, 5, 6, 13, 2, 3, 7, 5, 5]}, "mean_frequency_cm-1": 283, "mean_frequency_by_element_cm-1": {"Ba": 111, "Sc": 290, "Ir": 176, "O": 385}, "debye_temperature_of_the_mean_frequency_K": 542, "widest_gap_cm-1": 9, "branch_groups": [{"branches": 52, "range_cm-1": [0, 457], "kinetic_energy_percent": {"O": 44, "Ba": 35, "Sc": 11, "Ir": 11}}, {"branches": 14, "range_cm-1": [466, 596], "kinetic_energy_percent": {"O": 94}}], "zero_point_energy_meV_per_atom": 52.6, "vibrational_free_energy_meV_per_atom": {"50 K": 52, "100 K": 50, "200 K": 37, "298 K": 16, "600 K": -87, "1000 K": -282}, "vibrational_entropy_J_per_K_mol_atoms": {"50 K": 2.1, "100 K": 7.2, "200 K": 16.8, "298 K": 24.5, "600 K": 40.2, "1000 K": 52.6}, "isochoric_heat_capacity_J_per_K_mol_atoms": {"50 K": 4.6, "100 K": 10.3, "200 K": 17.5, "298 K": 20.8, "600 K": 23.7, "1000 K": 24.5}, "isochoric_specific_heat_at_298_K_J_per_g_K": 0.307, "mean_on_site_force_constant_N_per_m": {"Ba": 114, "Sc": 249, "Ir": 513, "O": 155}, "rms_displacement_along_one_axis_at_298_K_Å": {"Ba": 0.078, "Sc": 0.066, "Ir": 0.058, "O": 0.083}, "rms_displacement_along_one_axis_at_0_K_Å": {"Ba": 0.035, "Sc": 0.039, "Ir": 0.026, "O": 0.057}, "rms_displacement_by_axis_at_298_K_Å": {"Ba": {"c": 0.08, "perpendicular to c": 0.076}, "Sc": {"c": 0.067, "perpendicular to c": 0.065}, "Ir": {"c": 0.054, "perpendicular to c": 0.059}, "O": {"c": 0.079, "perpendicular to c": 0.085}}}, "structure": {"cell": {"a": 10.187, "c": 11.353}, "sites": [["Ba", "18e", 0.3679, 0, 0.25], ["Sc", "6a", 0, 0, 0.25], ["Ir", "6b", 0, 0, 0], ["O", "36f", 0.0181, 0.1633, 0.3789]], "relaxed_in": "r²SCAN", "starting_structure": "a guess, made by putting other elements into another crystal's structure, and relaxing or resizing it with learned potentials"}, "ground_state": {"method": "r²SCAN", "program": "dft", "energy_above_hull_meV_per_atom": 0, "magnetic_order": "none"}, "notes_on_the_results": {"notes": ["The zone's boundary is listed only where a wave doubles the cell. The softest mode there has 63% of its kinetic energy on Ba, 22% on Ir and 11% on O, and moves the atoms mostly perpendicular to c. Ba moves furthest."]}, "run_times": {"this_property": ["r²SCAN single point (22 atoms, 4×4×4 k-mesh): 19 s on 4 vCPUs (AMD EPYC).", "r²SCAN single point, 56 runs: from 14 s (22 atoms, 4×4×4 k-mesh) to 39 s (44 atoms, 32 k-points) on 16 vCPUs, summing to 25 min.", "r²SCAN DFPT permittivity and Born charges with their ground state (22 atoms, 54 k-points, further k-points of its own for the field's response): 19 s on 16 vCPUs (AMD EPYC).", "phonopy, phonon spectrum and thermal properties from given force constants (22 atoms): 3 s on 4 vCPUs (AMD EPYC).", "phonopy, phonon density of states from given force constants (22 atoms): 2 s on 4 vCPUs (AMD EPYC).", "phonopy, phonon dispersion from given force constants (22 atoms): 2 s on 4 vCPUs (AMD EPYC).", "Together these used 6.7 vCPU-hours."]}}